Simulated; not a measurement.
{"reaction": "MoBr4 + Al(C2H5)3 → Mo(C2H5)Br3 + Al(C2H5)2Br", "what": "Exchange of ligands in the gas: Br on Mo changes places with C2H5 on the Al of Al(C2H5)3.", "about": "One reaction of two uncharged molecules in the gas. The first is a precursor for atomic layer or chemical vapour deposition, a fragment of one or the product of its earlier exchanges, and the other a co-reactant, etchant, by-product or radical that it may meet. Such reactions run where doses overlap, and are only analogues of those on a surface. The reaction was listed by rule, so the same pair may react faster in another way, and its molecules may never have been made. Each is taken as a monomer, though some, such as BH3 and many of Al's, dimerise. Formulas show which atoms are joined, and no multiple bonds.", "method": {"program": "PySCF 2.15.1, in Gaussian basis sets with density fitting. Elements beyond Kr have scalar-relativistic core potentials, and lighter ones no relativity.", "search": "The learned potential OrbMol-v2 searched each molecule's shapes, conformers and spins. It sought the path from random guesses with the bonds half made, and by drawing the free molecules together, and followed each saddle down on both sides. Isomers of one complex are taken to interconvert freely.", "structures": "The lowest few forms of each molecule and the lowest path's saddles were relaxed in ωB97X-D3(BJ), in def2-TZVP with def2-SVP on C and H. So were that path's intermediates, and the reactants' complex and the deepest one where the potential binds them by over 34 kJ/mol, in one whole spin. That functional also gave the harmonic vibrations (by finite differences), the dipoles, the Mayer bond orders and the Hirshfeld charges, whose free atoms are spherical, spin-restricted Hartree–Fock ones. A structure that is marked as repeated is ωB97X-V's instead, as are its vibrations.", "energies": "Single points on those structures in def2-TZVPD, with no counterpoise correction. ωB97M-V is the main method, and each molecule has the spin that is lowest in it. Open shells are unrestricted, and so is a singlet saddle, pair's complex or molecule with a partly filled d shell, where ωB97X-D3(BJ) finds that lower. Those states were tested for stability only in that functional, from which the others start. The d⁰ molecules of Cr, Ru and Os were tested too, unless a doubt says otherwise, but are taken as open shells only where all four functionals prefer that by 8 kJ/mol or more, since exact exchange favours it. Other singlet molecules are restricted and untested. r²SCAN has no exact exchange, and usually puts barriers too low. Spin–orbit coupling is left out, but for the levels of free O, OH and halogen atoms, which are from separate first-order PBE0 runs in our DFT code.", "CCSD(T)": "On restricted Hartree–Fock orbitals with a frozen core, in def2-TZVPP, plus MP2's change on going to def2-QZVPP. It isn't extrapolated to a complete basis. Transition metals' outer s and p shells, and the d shells of Ga to Br and In to I, are correlated in these valence bases with no counterpoise correction, which overbinds their saddles and complexes (by up to 26 kJ/mol, or 39%, in a few tests in MP2).", "thermal_terms": "Ideal gases at 1 bar, of rigid rotors with unscaled harmonic vibrations, each in one conformer. The entropy of modes under about 100 cm⁻¹ is damped by Grimme's formula. All the methods share these terms.", "rates": "Transition-state theory from the free reactants over each saddle, with Eckart's tunnelling. That is in series with their meeting, as hard spheres 5 Å across, and with the products' parting, by detailed balance with such a meeting (or for a single product, with its falling apart at kT/h). They're forward rates, in the limit of high pressure, with any complex in a steady state. An error of 10 kJ/mol changes one eightfold at 300 °C. The shared entropies' error can be tenfold too, and isn't in the spread."}, "known_errors": ["Against measurements on small molecules, ωB97M-V missed three of our five marks. Its reaction enthalpies are off by 7 kJ/mol on average (8%) in 27 cases with no transition metal, which passed, and by 20 (24%) in 14 with one, which missed. Its 16 rates of abstraction are off threefold on average, which passed. Its 12 other rates are off twentyfold, and their changes between like cases by 106%, which missed. The worst are its only two of transition metals: Ti(NMe2)4 with NH3 is ten million times too slow, for no known reason, and Fe(CO)4 with H2, which changes spin, 20,000 times too fast. Its 20 activation energies are off by 7 kJ/mol (42%), which missed. In that order CCSD(T), which lacks that Ti case, is off by 6%, 16%, elevenfold, eightfold and 21%. Four more cases have no calculated rate. Nearly all the rates are of silanes and germanes, and none is of Mo, W, Ru, Rh or Ir, nor of an exchange between centres, a silylation, an addition to an oxo or a transfer of O.", "In 47 random cases with a rate, most of them small, a separate search from other random starts gave one over ten times higher in 1 (2%), by 300,000 times, and over ten times lower in 2.", "DFT refines only the potential's lowest saddle for a stage, unless that fails. "], "molecules": {"MoBr4": {"spin": "triplet", "other_spins_over_it_kJ_mol": {"singlet, as one determinant that mixes spins (⟨S²⟩ is 1.00 in ωB97M-V), so the pure spin's gap can be twice this": {"ωB97M-V": 33.7, "PW6B95-D3(BJ)": 31.6, "PBE0-D3(BJ)": 34.6, "r²SCAN-D4": 41.5}}, "reacting_bonds": ["Mo–Br 2.36 Å, order 1.17"], "charges_e": ["Mo +0.49"], "dipole_D": 0.0, "symmetry_number": 12}, "Al(C2H5)3": {"spin": "singlet", "reacting_bonds": ["Al–C 1.96 Å, order 1.03"], "charges_e": ["Al +0.57"], "dipole_D": 0.0, "symmetry_number": 3}, "Mo(C2H5)Br3": {"spin": "triplet", "other_spins_over_it_kJ_mol": {"singlet, as one determinant that mixes spins (⟨S²⟩ is 0.98 in ωB97M-V), so the pure spin's gap can be twice this": {"ωB97M-V": 36.1, "PW6B95-D3(BJ)": 33.6, "PBE0-D3(BJ)": 39.4, "r²SCAN-D4": 49.3}}, "reacting_bonds": ["Mo–C 2.05 Å, order 1.12"], "charges_e": ["Mo +0.53"], "dipole_D": 2.26, "symmetry_number": 1}, "Al(C2H5)2Br": {"spin": "singlet", "reacting_bonds": ["Al–Br 2.27 Å, order 1.12"], "charges_e": ["Al +0.54"], "dipole_D": 2.27, "symmetry_number": 2}}, "reaction_enthalpy_at_298_K_kJ_mol": {"ωB97M-V": -72.6, "PW6B95-D3(BJ)": -64.4, "PBE0-D3(BJ)": -68.4, "r²SCAN-D4": -65.9, "CCSD(T)": -71.0, "range": "8.2 kJ/mol, 12% of their mean size", "signs": "agree"}, "of_which_zero_point_kJ_mol": 1.5, "reaction_entropy_at_298_K_J_mol_K": 21.0, "ωB97M-V_reaction_free_energy_at_1_bar_kJ_mol": {"100 °C": -80.8, "200 °C": -83.5, "300 °C": -86.3, "400 °C": -89.1}, "paths": [{"whole_spin": "triplet", "tries": 248, "path": "The lowest found. A lower one may exist.", "stages": [{"no_barrier": "On the potential the free reactants can fall together into an intermediate with both the old and the new bonds with no barrier. ωB97X-D3(BJ) single points at 19 places on that approach, from +7 to -84 kJ/mol over those molecules in their lowest spins, show none over 4 kJ/mol, though one between two of them wouldn't show, and that functional and basis tend to bind more than ωB97M-V does."}, {"no_saddle_in_DFT": "The potential has one between an intermediate with both the old and the new bonds and the products' complex. DFT converged one from it, but its descents didn't reach those minima.", "electronic_energy_of_the_potentials_saddle_over_the_free_reactants_kJ_mol": {"ωB97M-V": -96.2, "PW6B95-D3(BJ)": -106.7, "PBE0-D3(BJ)": -96.3, "r²SCAN-D4": -88.8, "range": "17.9 kJ/mol, 18% of their mean size", "signs": "agree"}}]}], "rates": {"no_saddle": "The methods enter only by the reaction's free energy, so their agreement says nothing of the rate's error.", "°C": [100, 200, 300, 400], "log10_rate_constant_cm3_per_molecule_and_s": {"hard spheres": [-9.6, -9.6, -9.5, -9.5]}, "ωB97M-V_log10_chance_per_collision": [0.0, 0.0, 0.0, 0.0], "ωB97M-V_limited_at_300_°C_by": "the reactants' meeting, so this is only a ceiling, and the need to line up can make the real rate far lower"}, "notes_on_the_results": {"doubts": ["A stage of the triplet path has no saddle in DFT, and its rate takes that stage to be no bottleneck."]}, "run_times": ["search over shapes, conformers and spins, with the learned potential OrbMol-v2, 4 runs (5 to 22 atoms): 17 to 98 s each on 4 vCPUs (AMD EPYC).", "ωB97X-D3(BJ) relaxations and vibrations, and single points in four functionals, in PySCF (5 atoms): 6,673 s on 16 vCPUs (Intel Xeon).", "ωB97X-D3(BJ) relaxations and vibrations, and single points in four functionals, in PySCF, 3 runs (11 to 22 atoms): 636 to 3,118 s each on 8 vCPUs (AMD EPYC).", "search for a reaction's path, with the learned potential OrbMol-v2, 2 runs (27 atoms): 1,122 to 1,405 s each on 16 vCPUs (AMD EPYC, Intel Xeon).", "ωB97X-D3(BJ) single points along a path, in PySCF (27 atoms): 3,124 s on 32 vCPUs (Intel Xeon).", "a saddle search in PySCF, with no result as it passed its time limit: 60,004 s on 32 vCPUs (AMD EPYC).", "ωB97X-D3(BJ) saddle search and vibrations, and single points in four functionals, in PySCF (27 atoms): 57,966 s on 60 vCPUs (Intel Xeon).", "a repeat in ωB97X-V in PySCF, with no result as it passed its time limit: 60,004 s on 32 vCPUs (AMD EPYC).", "ωB97X-D3(BJ) relaxation of a complex, its vibrations, and single points in four functionals, in PySCF, 3 runs (27 atoms): 9,624 to 18,499 s each on 32 vCPUs (AMD EPYC).", "ωB97X-V relaxation of a complex, its vibrations, and single points in four functionals, in PySCF, 2 runs (27 atoms): 11,043 to 22,985 s each on 32 vCPUs (AMD EPYC).", "CCSD(T) in a triple-zeta basis, and MP2 in that and a quadruple-zeta one, in PySCF, 3 runs (5 to 22 atoms): 1,993 to 18,307 s each on 32 vCPUs (AMD EPYC, Intel Xeon).", "CCSD(T) in a triple-zeta basis, and MP2 in that and a quadruple-zeta one, in PySCF (16 atoms): 1,607 s on 16 vCPUs (AMD EPYC)."]}